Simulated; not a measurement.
{"property": "nucleation of a metal on a surface: a small cluster, flat against heaped", "metal": "Cu", "atoms": 4, "substrate": "bare ZrN(100)", "series": ["Cu clusters on bare ZrN(100), by the number of atoms", "Clusters of 4 atoms on bare ZrN(100), by the metal", "Clusters of 4 Cu atoms, by the substrate"], "slab": "The slab was cut from the bulk crystal, with 4 atomic layers. The lowest 2 are held at the bulk's places. Its cell has 104 atoms. ", "method": "Plane-wave PAW DFT, with a dipole correction, a 3×3 k-mesh and 0.15 eV of Gaussian smearing, from which the energies are extrapolated to none. r²SCAN+rVV10 (cutoff 510 eV) chose the structures. RPBE (510 eV) and PBEsol (510 eV) relaxed those again wherever they give a value, with no wider search. All are on r²SCAN+rVV10's lattice. In the DFT code each final energy had a search for lower electronic states with collinear spins, which doesn't try every magnetic order. There is no spin–orbit, zero-point or thermal term, and no vibrations were calculated. The free atom is in each method's lowest state, which needn't be the real atom's.", "search": "The learned potentials PET-MAD-S v1.6.0 and PET-OMat-S v1.0.0 (with D3) and a third one relaxed 466 random, grown and altered starts, and any that split or came within 4.3 Å of its periodic image was dropped. r²SCAN+rVV10 at 450 eV on a 2×2 k-mesh shifted off Γ began to relax 15 of their low structures, and went on with 6, of which 4 had the full settings. A potential also chose some of the relaxations' steps, but every structure here ends on DFT's own forces (at most 0.06 eV/Å, or 0.08 in the other relaxed methods).", "definitions": "A cluster is heaped if an atom sits on top of others, or stands over 1.2 Å above one and clearly further from the slab, so an upright one counts. Any other is called flat, and can be tilted, puckered or even three-dimensional. Either may be a saddle. One under which a bond of the slab has parted counts apart, as reacted. Reactions, alloying and defects weren't searched for. But for their difference, the energies are of the lower of flat and heaped, and a positive binding is a gain.", "known_errors": "This method missed our own marks against measurements. In r²SCAN+rVV10, dimers' binding on metals had a median error of 47% (0.09 eV; always guessing the measured median gives 34%), too strong in 6 of 14, with the right sign in 10 of 11 changes over 0.1 eV. Lone atoms' binding, nearly all on metals, had a median error of 26% (0.53 eV; always guessing the measured median gives 15%), too strong in 21 of 26, with the right sign in 48 of 62 changes over 0.1 eV. Whether the flat cluster of six is the lower gave the observed wetting in 50 of 59 pairs, and wrongly said 'wets' in 9 and 'does not wet' in 0, while guessing that metals alone are wetted gets 50. No nitride, silica or passivated face was among these. A search of twice the effort from another seed, on 25 random pairs of this sort, ended over 0.1 eV lower for 8 of 129 structures and as much higher for 1 (by at most 1.2 eV, or 11% of that one's binding against free atoms). It found 6 forms that the first hadn't, and missed 3. With a denser mesh (and a metal one layer thicker) or a wider sheet, the binding per atom of 12 clusters of four against free atoms moved by at most 0.09 eV (2%). Heaped less flat moved by at most 0.11 eV (10% of its mean size), but for one case whose new search missed the lowest heap, by 2.0 eV.", "doubts": ["Some of these results are doubtful; see the notes after them."], "note": "Its flat form's atoms differ in height by 1.0 Å, so that form isn't a level layer.", "energies_eV": {"heaped less flat, for the whole cluster (positive if flat is lower)": {"r²SCAN+rVV10": 0.95, "RPBE": 0.51, "PBEsol": 0.89}, "binding per atom, against lone adatoms": {"r²SCAN+rVV10": 0.66, "RPBE": 0.42, "PBEsol": 0.68}, "binding of the last atom, against a lone adatom": {"r²SCAN+rVV10": 1.19, "RPBE": 0.86, "PBEsol": 1.08}, "energy per atom over the bulk metal": {"r²SCAN+rVV10": 1.0, "RPBE": 0.81, "PBEsol": 1.05}, "binding per atom, against free atoms": {"r²SCAN+rVV10": 3.14, "RPBE": 2.23, "PBEsol": 3.03}, "binding against two clusters, of 2 and 2 atoms": {"r²SCAN+rVV10": 1.16, "RPBE": 1.29, "PBEsol": 0.86}}, "agreement_on_the_sign": {"heaped less flat, for the whole cluster (positive if flat is lower)": "all 3 methods agree", "binding per atom, against lone adatoms": "all 3 methods agree"}, "structures_in_r²SCAN+rVV10": {"surface_cell_ang": [[11.67, 0.0], [0.0, 11.67]], "flat": {"shape": "three-dimensional", "raised_atoms": 0, "distances_between_neighbours_ang": [2.34, 2.34, 2.34, 2.34, 2.5], "each_atom's_nearest_in_the_slab_ang": ["N 1.94", "Zr 2.81", "Zr 2.82", "N 1.94"], "heights_over_the_clean_slab's_highest_atom_but_H_ang": [1.76, 2.79, 2.79, 1.76], "largest_move_of_a_slab_atom_but_H_ang": 0.18, "bader_charge_e": -1.22, "atoms'_Hirshfeld_moments_muB": [0.0, 0.0, 0.0, 0.0], "moment_of_the_cell_muB": 0.0, "work_function_eV": 3.61, "binding_within_the_cluster_lifted_off_and_frozen_eV": 6.19, "binding_of_that_frozen_cluster_to_the_slab_eV": 6.36, "distance_to_its_periodic_image_ang": 9.1, "atoms_from_its_middle_ang": ["Cu 0.93 1.40 -0.52", "Cu -1.04 0.69 0.51", "Cu 1.04 -0.69 0.52", "Cu -0.93 -1.41 -0.52"], "nearest_slab_atoms_ang": ["N 0.89 1.33 -2.45", "N -0.88 -1.32 -2.46", "Zr -1.39 0.94 -2.26", "Zr 1.40 -0.93 -2.27", "Zr -0.44 -3.62 -2.31", "Zr -3.16 -1.79 -2.31", "Zr 0.45 3.63 -2.31", "Zr 3.18 1.80 -2.31"]}, "heaped": {"shape": "three-dimensional", "raised_atoms": 1, "distances_between_neighbours_ang": [2.21, 2.34, 2.34, 2.45, 2.49, 2.49], "each_atom's_nearest_in_the_slab_ang": ["N 1.86", "Zr 2.77", "Zr 2.77", "N 4.07"], "heights_over_the_clean_slab's_highest_atom_but_H_ang": [1.68, 2.76, 2.71, 3.88], "largest_move_of_a_slab_atom_but_H_ang": 0.19, "bader_charge_e": -1.06, "atoms'_Hirshfeld_moments_muB": [0.0, 0.0, 0.0, 0.0], "moment_of_the_cell_muB": 0.0, "work_function_eV": 3.31, "binding_within_the_cluster_lifted_off_and_frozen_eV": 6.04, "binding_of_that_frozen_cluster_to_the_slab_eV": 5.56, "distance_to_its_periodic_image_ang": 9.5, "atoms_from_its_middle_ang": ["Cu -0.35 -0.73 -1.08", "Cu -0.76 1.30 0.01", "Cu 1.48 0.30 -0.05", "Cu -0.37 -0.88 1.12"], "nearest_slab_atoms_ang": ["N -0.26 -0.57 -2.93", "Zr -0.72 1.73 -2.73", "Zr 2.04 -0.12 -2.73", "Zr 0.19 -2.88 -2.82", "Zr -2.57 -1.03 -2.82", "N 1.53 2.14 -2.88"]}}, "lone_adatom": {"binding_against_the_free_atom_eV": {"r²SCAN+rVV10": 2.48, "RPBE": 1.8, "PBEsol": 2.35}, "in_r²SCAN+rVV10": {"each_atom's_nearest_in_the_slab_ang": ["N 2.03"], "heights_over_the_clean_slab's_highest_atom_but_H_ang": [1.84], "largest_move_of_a_slab_atom_but_H_ang": 0.18, "bader_charge_e": -0.57, "atoms'_Hirshfeld_moments_muB": [0.0], "moment_of_the_cell_muB": 0.0, "work_function_eV": 3.14}}, "free_atom's_unpaired_electrons": {"r²SCAN+rVV10": 1.0, "RPBE": 1.0, "PBEsol": 1.0}, "bulk_metal_cohesive_energy_eV": {"r²SCAN+rVV10": 4.14, "RPBE": 3.04, "PBEsol": 4.08}, "clean_slab_in_r²SCAN+rVV10": {"work_function_eV": 2.29}, "other_runs": "Those of the lone adatom, the clean slab and the other references are in this pair's record of two atoms, and each smaller cluster's in its own.", "notes_on_the_results": {"doubts": ["The program questioned the state or energy of the heaped cluster in r²SCAN+rVV10 (density_in_vacuum) and the heaped cluster in RPBE (density_in_vacuum)."]}, "run_times": ["relaxations with a learned potential, and not DFT, 5 runs (108 atoms): 1 to 14 s each on one shared H100.", "search for a cluster's structures on the learned potential PET-MAD-S v1.6.0 (108 atoms): 415 s on 8 vCPUs (Intel Xeon).", "search for a cluster's structures on the learned potential PET-OMat-S v1.0.0 (108 atoms): 389 s on 8 vCPUs (AMD EPYC).", "r²SCAN+rVV10 points of a first look at a cluster, in the DFT code, 7 runs (108 atoms): 95 to 357 s each on 8 vCPUs (AMD EPYC, Intel Xeon).", "r²SCAN+rVV10 points of a first look at a cluster (first steps chosen on PET-MAD-S v1.6.0, corrected to them), in the DFT code, 4 runs (108 atoms): 167 to 271 s each on 8 vCPUs (AMD EPYC, Intel Xeon).", "r²SCAN+rVV10 points of a first look at a cluster (first steps chosen on PET-OMat-S v1.0.0, corrected to them), in the DFT code, 4 runs (108 atoms): 235 to 278 s each on 8 vCPUs (Intel Xeon).", "r²SCAN+rVV10 points that relax a cluster, in the DFT code, 3 runs (108 atoms): 96 to 229 s each on 8 vCPUs (AMD EPYC, Intel Xeon).", "r²SCAN+rVV10 points that relax a cluster (first steps chosen on PET-OMat-S v1.0.0, corrected to them), in the DFT code, 2 runs (108 atoms): 151 to 333 s each on 8 vCPUs (AMD EPYC).", "r²SCAN+rVV10 points that relax a cluster, with the search for lower states, in the DFT code, 3 runs (108 atoms): 701 to 1,135 s each on 32 vCPUs (AMD EPYC).", "r²SCAN+rVV10 points that relax a cluster, with the search for lower states (first steps chosen on PET-MAD-S v1.6.0, corrected to them), in the DFT code (108 atoms): 678 s on 32 vCPUs (AMD EPYC).", "RPBE points that relax a cluster, with the search for lower states, in the DFT code, 2 runs (108 atoms): 283 to 405 s each on 32 vCPUs (AMD EPYC).", "PBEsol points that relax a cluster, with the search for lower states, in the DFT code, 2 runs (108 atoms): 371 to 383 s each on 32 vCPUs (Intel Xeon).", "r²SCAN+rVV10 single points of a cluster lifted off its slab, with the search for lower states, in the DFT code, 2 runs (4 atoms): 65 to 159 s each on 8 vCPUs (AMD EPYC)."]}